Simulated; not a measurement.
{"formula": "LaIr2P", "space_group": "Cmcm", "property": "Bader charges", "method": {"name": "r²SCAN, with Bader's analysis of the density", "program": "our DFT code", "known_error": "In our tests on over 100 crystals, our DFT code's and VASP's mean charges of an element differed by 0.01 e in the median, and by about 0.3 e at most, in perchlorates, where our DFT code's match a calculation with all the electrons."}, "notes": ["Sites are numbered by element in the order of the structure's list, and are given only where an element's atoms differ by 0.05 e or more.", "A Bader charge is not an oxidation state: in a salt it's usually smaller, and in an alloy it also counts how the atoms share the space.", "Our own script averages the atoms' charges, and gives any maximum of the density on a bond between two like atoms of a non-metal or metalloid to those atoms.", "Electrons between the atoms, as in an electride, count as an atom's unless the density has a maximum there.", "The values leave out spin–orbit coupling."], "values": {"mean_charges_e": {"La": 1.6, "Ir": -0.72, "P": -0.16}, "charges_of_unlike_sites_e": {"Ir1": -0.99, "Ir2": -0.45}, "mean_basin_volumes_Å3": {"La": 19.2, "Ir": 20.3, "P": 13.8}}, "structure": {"cell": {"a": 4.084, "b": 17.987, "c": 4.011}, "sites": [["La", "4c", 0, 0.1006, 0.25], ["Ir", "4c", 0, 0.4526, 0.25], ["Ir", "4c", 0, 0.7508, 0.25], ["P", "4c", 0, 0.3239, 0.25]], "relaxed_in": "r²SCAN", "starting_structure": "a guess, made by putting other elements into another crystal's structure, and relaxing or resizing it with learned potentials"}, "ground_state": {"method": "r²SCAN", "program": "our DFT code", "energy_above_hull_meV_per_atom": 28, "magnetic_order": "none"}, "notes_on_the_results": {"notes": ["The remaining notes are on the crystal's structure and ground state.", "The crystal lies 28 meV per atom above another structure of this formula, one from our own calculations in space group P6_222."]}, "run_times": {"this_property": ["Our DFT code, r²SCAN single point with Bader charges (8 atoms, 576 k-points): 44 s on 4 vCPUs (AMD EPYC)."]}}